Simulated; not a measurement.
{"film": "amorphous In–Ga oxide (In:Ga = 1:5)", "defect": "an added N₂ molecule", "series": "N₂ molecules in amorphous In–Ga oxide (In:Ga = 1:5), from site to site", "method": "Plane-wave PAW DFT in our DFT code, at the one k-point (¼, ¼, ¼) and at the film's own fixed lattice. r²SCAN found the structures, with the middle of a smooth cutoff at 330 eV in the searches and then at 540 eV. HSE06, DD-PBE0 and HISS are single points at those structures, at 510 eV. DD-PBE0 has 1/ε∞ = 0.298 of exact exchange, by the film's calculated ε∞, and HISS is a double range-separated hybrid. An even number of electrons was relaxed without spin, and then tested for a lower magnetic state in r²SCAN, but not in the hybrids. \"HSE06, relaxed\" is no single point, but has each structure converged again in HSE06. At each charge DFT relaxed starting structures about the site. Where a first round of those gave a form of the wanted sort, with an even number of electrons, a learned potential proposed more. The lowest form of that sort was taken, which needn't be the lowest in the cell. Where hops were searched, it then settled, step by step, into any lower minimum that it reaches with its charge kept, either over less than 0.2 eV or, if that minimum is no hop away, by a way no higher than its lowest hop. The film wasn't annealed about it. Only whole, neutral N₂ was searched. The first starts lay within about 3.5 Å of the chosen O, and were followed wherever they relaxed to. No dispersion correction was added, which would lower a molecule's energy in the film. Its turning and rattling are treated as harmonic vibrations, which is crude in a wide void. A hop moves the defect by over 1.5 Å, or changes which anions are bonded to each other. It keeps its charge all the way, and in r²SCAN has a barrier back of at least 0.15 eV. Ways on which the charge leaves for a band weren't aimed at, and don't count. A hop may only cross the void that it's in, and leaving that can take several times as much, so the lowest doesn't show how mobile it is. It starts beside its cell's widest void, so the barriers to leaving that are probably higher than those between narrower places. A hop's barrier is r²SCAN's highest saddle over the start, with no zero-point energy or correction for images. Where it has several, those within 0.1 eV of that one were tested too, and some lower ones, as where its prefactor is large. Its rate adds the waiting time over any of them that lengthens the wait by a quarter or more in some method. An untested one may still be the slowest. A rate is along that one way, and counts no time in any minimum but the start. A hop's end may fall further. A single hop may be undone, so these aren't the activation energies of diffusion. Climbing-image nudged elastic bands (NEBs) ran towards the likeliest neighbouring minima. A saddle was sought at each hump, and any that converged was relaxed down both sides, until saddles, or NEBs with no hump, joined the two ends, or a few rounds had run. The lowest hops found are given, with each sort of end in turn. Rates are from harmonic transition-state theory with quantum modes and no thermal expansion, times Skodje and Truhlar's tunnelling factor for a parabolic barrier. A prefactor is one saddle's rate divided by exp(−barrier/kT), so it includes the zero-point energy, which the barrier leaves out. Every method's rate has r²SCAN's prefactor, in which any other mode within 15 cm⁻¹ of zero counts as 15. The modes are the whole cell's, at the lower cutoff. Structures and charges are r²SCAN's. A way that was still unjoined after a few rounds of NEBs was dropped, unless those put it under every joined hop, in which case more were run. In, Ga and Zn count as bonded to O, F or N within 2.65, 2.35 and 2.5 Å, and to Cl within 0.35 more. Two anions are bonded within 2.1 Å, or 2.3 with Cl. A metal's count of O leaves out an added O₂. Its bond to O is broken or made if it passes that length by 0.15 Å on both sides.", "film's_making": "The film is modelled by 8 cubic, periodic and stoichiometric cells of 180 atoms, with no surface and no hydrogen of their own. A learned potential cooled each from a melt, at 10 K/ps from 1,900 to 700 K, at no pressure. r²SCAN relaxed the cells to zero pressure, though a cube keeps a shear stress of about 1 GPa, and aged them: it put a vacancy (neutral, and +2) or a proton at each O, or a hydride beside each metal atom, relaxed, undid that and relaxed again, and kept any form that was over 0.04 eV lower with no O–O or metal–metal bond. A wider search can still find lower ones. A sputtered or ALD film isn't made so, and its structure may differ.", "known_errors": "At 14 sites of seven such defects in two compositions, r²SCAN's search was repeated with about twice the starts and paths. Two, of F and Cl in an O's place, found lower starts and hadn't ended. Of the others' 14 lowest barriers, eight stayed within 0.05 eV, and six fell, by 3 to 23%, so a lower hop is often missed. Converged again in cells four times as large, in r²SCAN at the lower cutoff, 13 barriers moved by 0.06 eV (root mean square; 4% of their mean), and one of them by about 20%. Another, which moves 26 atoms, didn't converge there. At the same structures, 94 r²SCAN barriers, none of them O₂'s, differed in VASP by 0.05 eV (root mean square; 4% of their mean), and the oxide ion's by 9%. Against the RPA at the same structures, 131 barriers of F, Cl, N₂ and the oxide ion differed by 8% in r²SCAN, 4% in HSE06, 5% in DD-PBE0 and 14% in HISS (root mean squares, over their mean of 1.3 eV). These defects' prefactors weren't tested, and nor was the harmonic approximation.", "lab_check": "We know of no measured barrier or rate that is surely this defect's, so these values are unchecked.", "cell": {"atoms": "In12 Ga60 O108", "side_Å": 12.98, "film's_density_g/cm³": 5.5}, "site": "cell 8, site 178, an O that was chosen beside its cell's widest void", "charges": [{"charge": "0", "start": {"it_is": "an N₂ molecule", "bonds": ["N–N at 1.095 Å"], "its_anions": [{"atom": "N", "its_metals_(and_how_many_O_each_has)": "none", "Bader_charge_e": -0.06}, {"atom": "N", "its_metals_(and_how_many_O_each_has)": "none", "Bader_charge_e": -0.04}]}, "search": "12 relaxations at neighbouring places, 19 NEBs and 7 saddles, some of which may be the same", "hops": [{"hop": "N₂ moves to another place", "its_move_Å": 3.67, "saddles_on_the_way": 2, "film's_change": {"furthest_move": "N by 4.06 Å", "move_over_0.5_Å": "2 N, 5 O and 4 Ga", "bonds_broken": "1 In–O and 4 Ga–O", "bonds_made": "8 Ga–O"}, "saddle": {"its_unstable_mode_moves_most": "N", "bonds": ["N–N at 1.098 Å"], "its_anions": [{"atom": "N", "its_metals_(and_how_many_O_each_has)": "none", "Bader_charge_e": -0.04}, {"atom": "N", "its_metals_(and_how_many_O_each_has)": "none", "Bader_charge_e": -0.04}], "atoms_within_3.5_Å_of_the_moving_N_xyz": "N 0.00 0.00 0.00; N 0.63 0.53 -0.73; Ga -0.43 1.95 1.32; O -2.09 -0.69 -1.37; O 1.41 1.68 1.47; O 0.89 -1.61 -2.06; Ga -0.76 -0.91 -2.52; O -1.64 2.44 -0.03; Ga 2.88 0.68 0.61; O -2.05 -1.77 1.47; O 2.56 -1.11 1.37; O -1.58 1.13 2.49; O -0.53 -3.32 -0.26; O -0.41 0.74 -3.28; Ga -2.98 -1.65 -0.14", "imaginary_wavenumber_cm⁻¹": 67}, "end": {"it_is": "an N₂ molecule", "bonds": ["N–N at 1.096 Å"], "its_anions": [{"atom": "N", "its_metals_(and_how_many_O_each_has)": "none", "Bader_charge_e": 0.01}, {"atom": "N", "its_metals_(and_how_many_O_each_has)": "none", "Bader_charge_e": -0.11}]}, "end_over_the_start_eV": {"r²SCAN": 2.37, "HSE06": 2.36, "DD-PBE0": 2.34, "HISS": 2.45, "HSE06, relaxed": 2.34}, "barrier_eV": {"r²SCAN": 2.6, "HSE06": 2.59, "DD-PBE0": 2.58, "HISS": 2.72, "HSE06, relaxed": 2.58}, "barrier's_range_across_methods": {"eV": 0.14, "percent_of_their_mean": 5}, "zero-point_change_eV": 0.0, "rates": {"100 °C": {"prefactor_THz": 4.5, "log10_of_the_rate_per_second": {"r²SCAN": -22.4, "HSE06": -22.4, "DD-PBE0": -22.3, "HISS": -24.1, "HSE06, relaxed": -22.2}, "range_in_decades": 1.9}, "250 °C": {"prefactor_THz": 4.5, "log10_of_the_rate_per_second": {"r²SCAN": -12.4, "HSE06": -12.3, "DD-PBE0": -12.2, "HISS": -13.6, "HSE06, relaxed": -12.2}, "range_in_decades": 1.4}, "400 °C": {"prefactor_THz": 4.5, "log10_of_the_rate_per_second": {"r²SCAN": -6.8, "HSE06": -6.8, "DD-PBE0": -6.7, "HISS": -7.7, "HSE06, relaxed": -6.7}, "range_in_decades": 1.1}}}], "barriers_of_the_other_hops_that_were_found,_in_r²SCAN_at_the_lower_cutoff_eV": [3.68, 3.81]}], "note_on_the_runs": "A run of rough relaxations has up to four, with the time of all and the steps of the longest.", "run_times": ["rough r²SCAN relaxations of a search, in our DFT code, 3 runs (182 atoms): 679 to 896 s each on 4 vCPUs (AMD EPYC, AMD EPYC 9755).", "rough r²SCAN bands, with their saddles and descents, in our DFT code, 19 runs (182 atoms): 258 to 4,988 s each on 4 vCPUs (AMD EPYC, AMD EPYC 9755, Intel Xeon).", "r²SCAN saddle search and single point, in our DFT code (182 atoms): 485 s on 8 vCPUs (AMD EPYC 9755).", "single points in HSE06, DD-PBE0, HISS, with the search for lower states, in our DFT code, 2 runs (182 atoms): 42 to 44 s each on one H100.", "HSE06 saddle search and single point, in our DFT code (182 atoms): 41 s on one H100.", "r²SCAN relaxation and single point, in our DFT code (182 atoms): 407 s on 8 vCPUs (AMD EPYC 9755).", "HSE06 relaxation and single point, in our DFT code (182 atoms): 24 s on one H100.", "the whole cell's rough r²SCAN force constants, by finite differences, in our DFT code, 2 runs (182 atoms): 242 to 258 s each on one H100."]}